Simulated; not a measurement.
{"property": "how strain changes a point defect's energies", "host": "monoclinic HfO2", "formula": "HfO2", "defect": "Sc on a site of Hf paired with an interstitial Cu", "symbol": "Sc_Hf–Cu_i", "method": "Plane-wave PAW DFT, in a supercell of 144 sites with one k-point away from Γ, Gaussian smearing of 0.01 eV and no symmetry, at 0 K and without vibrations, dispersion or spin–orbit coupling. Each charge starts from its own lowest site, structure and spin, which a search of many sites, rebonded shapes and random moves had found in r²SCAN and HSE06, without strain and with an older build. HSE06 relaxed the atoms to 0.005 eV/Å without strain, and to 0.01 at each strain of the series. DD-r²SCAN and r²SCAN each moved the atoms again, without strain. Each method has its own lattice and elastic constants, and its cutoff's middle is 510 eV in HSE06, 570 eV in DD-r²SCAN and 570 eV in r²SCAN. DD-r²SCAN is a dielectric-dependent global hybrid on r²SCAN, whose 22.0% of exact exchange is the inverse of r²SCAN's optical permittivity. Each relaxed cell was searched for lower electronic states, with an open shell's net spin held. A strained one starts from the unstrained structure and magnetic order, so another form may come lower under strain. Dipoles come from the stress less the perfect supercell's, averaged over the defect's own symmetry. Charged formation energies have Kumagai and Oba's correction, with r²SCAN's static permittivity and its slope in the strain. Their dipoles take the band edge's own slope, in place of the program's estimated offset.", "known_error": "Against measurements, and as a share of their mean size, HSE06 missed the volumes of 12 dopants in Si, Ge, GaAs and diamond by 20% on average, the pressure shifts of 16 levels in Si, Ge, GaAs and InP by 19%, and the traceless dipoles of 6 defects in Si and diamond by 26%, with every clear sign right. Most of those levels' shifts are largely the band's own. No other host was checked, and so no oxide or nitride.", "definitions": "Strain and stress are positive in tension. The conventional cell's a lies along x and its b in the plane of x and y, and tensors are listed as xx, yy, zz, yz, xz and xy. The elastic dipole is minus the formation energy's slope in the strain, with the atoms' chemical potentials fixed. The relaxation volume is that energy's slope in the pressure, where 1 Å³ is 6.24 meV/GPa. It's the crystal's change of volume at a fixed number of sites. An atom's listed neighbours are only its nearest, and may leave out bonds that are over about a tenth longer. A charged defect's values depend on where its electrons go, and have the Fermi level tied to the valence band's top unless they name the conduction band. Where a strain splits either edge, dipoles and slopes take its mean, while the series takes the highest valence state and the lowest conduction one. Under biaxial strain the crystal is a film on the named plane with a free face, and under uniaxial stress a bar along the named direction with free sides, both by linear elasticity. The values hold only for the printed form and its copies under the host's symmetry. Any form on an unlike site or along an unlike bond wasn't strained, though it can lie close in energy and have slopes of the other sign.", "notes": ["By the search it can also take the charge -2, at which it wasn't strained.", "All the methods share a supercell and k-point that needn't have the host's symmetry. Where an unpaired electron has nearly equal orbitals to choose from, that can pick one or turn the dipole."], "host_crystal": {"space_group": "P2_1/c", "a_b_c_Å": {"HSE06": [5.127, 5.174, 5.302], "DD-r²SCAN": [5.102, 5.164, 5.274], "r²SCAN": [5.113, 5.182, 5.295]}, "β_in_HSE06_degrees": 99.6, "volume_per_atom_Å3": {"HSE06": 11.56, "DD-r²SCAN": 11.42, "r²SCAN": 11.53}, "bulk_modulus_GPa": {"HSE06": 209, "DD-r²SCAN": 202, "r²SCAN": 195}, "elastic_constants_in_HSE06_GPa": {"C11": 358, "C12": 180, "C13": 107, "C15": 45, "C22": 421, "C23": 174, "C25": -9, "C33": 305, "C35": 2, "C44": 97, "C46": -11, "C55": 101, "C66": 141}, "band_gap_eV": {"HSE06": 5.72, "DD-r²SCAN": 6.59, "r²SCAN": 4.59}, "gap_under_pressure_meV_per_GPa": {"HSE06": 0.4, "DD-r²SCAN": 7.8, "r²SCAN": 5.4}, "dipole_to_add_per_unit_charge_for_the_conduction_band_in_HSE06_eV": [0.9, 1.7, -2.1, 0.0, -2.7, 0.0]}, "states": [{"charge": 2, "net_spin_μB": 0, "structure_in_HSE06": {"point_group_within_0.1_Å": "1", "in_words": "One Sc has 7 O at 2.03 to 2.30 Å and 1 Cu at 2.56 Å, and lies 0.34 Å from a site of Hf, which in the perfect crystal has 7 neighbours at a mean 2.15 Å. One Cu lies between the sites, with 4 O at 1.80 to 1.82 Å and 1 Sc at 2.56 Å. The host's other largest moves are Hf by 0.30 Å.", "nearest_atoms_Å": ["Cu -0.95 -0.10 0.84", "Sc 0.96 0.12 -0.86", "O -1.02 -0.89 -0.78", "O -0.53 1.48 0.09", "O -0.97 0.69 2.48", "O -1.44 -1.66 1.62", "O 2.37 1.29 -1.72", "O 1.84 -1.43 -1.92", "O -0.03 0.79 -2.56", "O 1.35 -1.34 0.74", "O 1.85 1.21 0.96", "Hf -2.93 -0.32 2.53"]}, "Bader_charges_and_volumes_in_HSE06": "Sc +2.14 e and 8.0 Å³; Cu +1.25 e and 8.1 Å³; the perfect host's Hf +2.77 e and 9.8 Å³; the perfect host's O -1.39 e and 12.5 Å³", "elastic_dipole_eV": {"HSE06": [7.3, 8.6, 6.8, -0.3, -3.8, 2.9], "DD-r²SCAN": [6.4, 8.7, 5.2, -0.2, -4.0, 3.1], "r²SCAN": [7.2, 8.7, 5.6, 0.0, -3.6, 2.8]}, "relaxation_volume_Å3": {"HSE06": 6.1, "DD-r²SCAN": 5.5, "r²SCAN": 6.0}, "relaxation_volume_with_the_Fermi_level_at_the_conduction_band_Å3": {"HSE06": 6.2, "DD-r²SCAN": 8.0, "r²SCAN": 7.8}, "slopes_of_the_formation_energy": {"meV_per_%_of_biaxial_strain": {"(0 0 1)": {"HSE06": -110, "DD-r²SCAN": -113, "r²SCAN": -117}}, "meV_per_%_of_strain_under_uniaxial_stress": {"[1 0 0]": {"HSE06": -50, "DD-r²SCAN": -45, "r²SCAN": -51}}}}, {"charge": 1, "net_spin_μB": 1, "structure_in_HSE06": {"point_group_within_0.04_Å": "1", "in_words": "One Sc has 7 O at 2.04 to 2.33 Å and 1 Cu at 2.51 Å, and lies 0.31 Å from a site of Hf, which in the perfect crystal has 7 neighbours at a mean 2.15 Å. One Cu lies between the sites, with 4 O at 1.89 to 1.93 Å, 1 Sc at 2.51 Å and 1 Hf at 2.59 Å. The largest moments, in μB, are 0.65 on Cu.", "nearest_atoms_Å": ["Cu -0.90 0.11 0.85", "Sc 0.91 -0.13 -0.87", "O -1.02 0.93 -0.87", "O -0.49 -1.56 0.07", "O -0.97 -0.73 2.58", "O -1.48 1.74 1.67", "O 2.37 -1.29 -1.72", "O -0.02 -0.80 -2.59", "O 1.84 1.43 -1.91", "O 1.34 1.33 0.74", "O 1.87 -1.21 0.97", "Hf -2.87 0.31 2.52"]}, "Bader_charges_and_volumes_in_HSE06": "Sc +2.14 e and 8.0 Å³; Cu +1.11 e and 8.7 Å³", "elastic_dipole_eV": {"HSE06": [6.6, 7.5, 5.6, 0.1, -4.7, -3.1], "DD-r²SCAN": [6.2, 7.6, 5.3, -0.1, -5.0, -3.4], "r²SCAN": [6.8, 7.3, 5.3, -0.1, -4.4, -2.8]}, "relaxation_volume_Å3": {"HSE06": 5.5, "DD-r²SCAN": 5.6, "r²SCAN": 5.8}, "relaxation_volume_with_the_Fermi_level_at_the_conduction_band_Å3": {"HSE06": 5.5, "DD-r²SCAN": 6.8, "r²SCAN": 6.7}, "slopes_of_the_formation_energy": {"meV_per_%_of_biaxial_strain": {"(0 0 1)": {"HSE06": -106, "DD-r²SCAN": -102, "r²SCAN": -105}}, "meV_per_%_of_strain_under_uniaxial_stress": {"[1 0 0]": {"HSE06": -53, "DD-r²SCAN": -53, "r²SCAN": -57}}}}, {"charge": 0, "net_spin_μB": 0, "structure_in_HSE06": {"point_group_within_0.1_Å": "1", "in_words": "One Cu lies between the sites, with 5 O at 2.00 to 2.26 Å, 1 Sc at 2.44 Å, 1 Hf at 2.66 Å and 1 Hf at 2.83 Å. One Sc has 7 O at 2.04 to 2.42 Å and 1 Cu at 2.44 Å, and lies 0.25 Å from a site of Hf, which in the perfect crystal has 7 neighbours at a mean 2.15 Å.", "nearest_atoms_Å": ["Cu -0.63 -0.26 1.03", "Sc 0.62 0.24 -1.01", "O -1.17 0.91 2.58", "O -1.73 -1.82 1.63", "O -0.23 0.89 -2.75", "O 1.15 -1.24 0.64", "O 2.16 1.37 -1.84", "O -0.66 1.66 -0.04", "O -1.20 -0.90 -1.07", "O 1.65 -1.34 -2.03", "O 1.72 1.31 0.86", "Hf -2.95 -0.22 2.33", "Hf 0.09 -2.87 1.86"]}, "Bader_charges_and_volumes_in_HSE06": "Cu +0.65 e and 9.9 Å³; Sc +2.12 e and 8.0 Å³", "elastic_dipole_eV": {"HSE06": [6.5, 6.6, 6.1, -1.1, -3.1, 2.3], "DD-r²SCAN": [6.4, 7.0, 5.6, -1.3, -3.4, 2.4], "r²SCAN": [6.2, 7.2, 4.7, -1.6, -3.1, 2.3]}, "relaxation_volume_Å3": {"HSE06": 5.3, "DD-r²SCAN": 5.4, "r²SCAN": 5.1}, "slopes_of_the_formation_energy": {"meV_per_%_of_biaxial_strain": {"(0 0 1)": {"HSE06": -86, "DD-r²SCAN": -91, "r²SCAN": -99}}, "meV_per_%_of_strain_under_uniaxial_stress": {"[1 0 0]": {"HSE06": -47, "DD-r²SCAN": -50, "r²SCAN": -45}}}}], "levels": [{"transition": "(+2/+1)", "above_the_valence_band_eV": {"HSE06": 0.88, "DD-r²SCAN": 1.19, "r²SCAN": 0.57}, "growth_of_its_distance_from_the_valence_band_meV_per_GPa": {"HSE06": -4, "DD-r²SCAN": 1, "r²SCAN": -1}, "growth_of_its_distance_from_the_conduction_band_meV_per_GPa": {"HSE06": 4, "DD-r²SCAN": 7, "r²SCAN": 7}}, {"transition": "(+1/0)", "above_the_valence_band_eV": {"HSE06": 2.84, "DD-r²SCAN": 3.44, "r²SCAN": 2.09}, "growth_of_its_distance_from_the_valence_band_meV_per_GPa": {"HSE06": -1, "DD-r²SCAN": -1, "r²SCAN": -5}, "growth_of_its_distance_from_the_conduction_band_meV_per_GPa": {"HSE06": 1, "DD-r²SCAN": 9, "r²SCAN": 10}}], "agreement_of_the_methods": "Each of the defect's volumes and slopes has 3 methods. Of the 14 that aren't close to zero, they agree on every sign, and their range is a median 10% of the largest size. They agree on the order of the charges' volumes.", "series_in_HSE06": {"hydrostatic_pressure": {"volume_change_%": [-1.5, 0.0, 1.5], "pressure_GPa": [3.05, 0.0, -3.16], "band_gap_eV": [5.732, 5.718, 5.723], "charge_+2": {"change_in_formation_energy_meV": [106, 0, -132], "the_same_at_the_conduction_band_meV": [133, 0, -122], "mean_distance_from_Sc_to_its_6_nearest_O_Å": [2.127, 2.137, 2.146], "mean_distance_from_Cu_to_its_4_nearest_O_Å": [1.806, 1.808, 1.812]}, "charge_+1": {"change_in_formation_energy_meV": [102, 0, -112], "the_same_at_the_conduction_band_meV": [116, 0, -107], "mean_distance_from_Sc_to_its_6_nearest_O_Å": [2.131, 2.141, 2.15], "mean_distance_from_Cu_to_its_4_nearest_O_Å": [1.906, 1.91, 1.914]}, "charge_0": {"change_in_formation_energy_meV": [100, 0, -106], "mean_distance_from_Cu_to_its_4_nearest_O_Å": [2.082, 2.071, 2.065], "mean_distance_from_Sc_to_its_6_nearest_O_Å": [2.133, 2.14, 2.147]}, "(+2/+1)_above_the_valence_band_eV": [0.879, 0.882, 0.902], "(+1/0)_above_the_valence_band_eV": [2.834, 2.836, 2.842]}, "biaxial_strain_on_(0 0 1)": {"strain_%": [-2.0, -1.0, 0.0, 1.0, 2.0], "stress_GPa": [-8.91, -4.41, 0.0, 4.24, 8.28], "volume_change_per_unit_strain": 1.08, "band_gap_eV": [5.882, 5.782, 5.718, 5.67, 5.63], "rise_of_the_valence_top_beyond_its_mean_slope_meV": [-37, -8, 0, -7, -28], "charge_+2": {"change_in_formation_energy_meV": [171, 97, 0, -118, -254], "the_same_at_the_conduction_band_meV": [498, 225, 0, -214, -431], "mean_distance_from_Sc_to_its_6_nearest_O_Å": [2.112, 2.124, 2.137, 2.149, 2.161], "mean_distance_from_Cu_to_its_4_nearest_O_Å": [1.807, 1.808, 1.808, 1.809, 1.81]}, "charge_+1": {"change_in_formation_energy_meV": [204, 103, 0, -108, -222], "the_same_at_the_conduction_band_meV": [368, 167, 0, -157, -311], "mean_distance_from_Sc_to_its_6_nearest_O_Å": [2.114, 2.128, 2.141, 2.154, 2.168], "mean_distance_from_Cu_to_its_4_nearest_O_Å": [1.912, 1.911, 1.91, 1.909, 1.909]}, "charge_0": {"change_in_formation_energy_meV": [166, 83, 0, -93, -199], "mean_distance_from_Cu_to_its_4_nearest_O_Å": [2.029, 2.047, 2.071, 2.098, 2.128], "mean_distance_from_Sc_to_its_6_nearest_O_Å": [2.113, 2.125, 2.14, 2.155, 2.17]}, "(+2/+1)_above_the_valence_band_eV": [0.915, 0.888, 0.882, 0.891, 0.914], "(+1/0)_above_the_valence_band_eV": [2.799, 2.816, 2.836, 2.852, 2.86]}, "uniaxial_stress_along_[1 0 0]": {"strain_%": [-1.0, 0.0, 1.0], "stress_GPa": [-2.48, 0.0, 2.59], "volume_change_per_unit_strain": 0.49, "band_gap_eV": [5.737, 5.718, 5.7], "charge_+2": {"change_in_formation_energy_meV": [48, 0, -54], "the_same_at_the_conduction_band_meV": [85, 0, -90], "mean_distance_from_Sc_to_its_6_nearest_O_Å": [2.133, 2.137, 2.141], "mean_distance_from_Cu_to_its_4_nearest_O_Å": [1.81, 1.808, 1.807]}, "charge_+1": {"change_in_formation_energy_meV": [52, 0, -54], "the_same_at_the_conduction_band_meV": [70, 0, -72], "mean_distance_from_Sc_to_its_6_nearest_O_Å": [2.137, 2.141, 2.145], "mean_distance_from_Cu_to_its_4_nearest_O_Å": [1.912, 1.91, 1.907]}, "charge_0": {"change_in_formation_energy_meV": [47, 0, -46], "mean_distance_from_Cu_to_its_4_nearest_O_Å": [2.076, 2.071, 2.067], "mean_distance_from_Sc_to_its_6_nearest_O_Å": [2.138, 2.14, 2.143]}, "(+2/+1)_above_the_valence_band_eV": [0.886, 0.882, 0.882], "(+1/0)_above_the_valence_band_eV": [2.832, 2.836, 2.844]}}, "run_times": ["HSE06 relaxation and search for lower states of the perfect supercell, in the DFT code (144 atoms): 42 s on one H200.", "HSE06 relaxation and search for lower states, in the DFT code, 3 runs (145 atoms): 51 to 56 s each on one H100.", "HSE06 relaxations and searches for lower states under strain of the perfect supercell, in the DFT code, 2 runs (144 atoms): 76 to 92 s each on one H200.", "HSE06 relaxations and searches for lower states under strain of the perfect supercell, in the DFT code (144 atoms): 138 s on one H100.", "HSE06 relaxations and searches for lower states under strain, in the DFT code, 3 runs (145 atoms): 259 to 363 s each on one H100.", "DD-r²SCAN relaxation and search for lower states of the perfect supercell, in the DFT code (144 atoms): 56 s on one H200.", "DD-r²SCAN relaxation and search for lower states, in the DFT code, 3 runs (145 atoms): 52 to 73 s each on one H100.", "r²SCAN relaxation and search for lower states of the perfect supercell, in the DFT code (144 atoms): 178 s on 16 vCPUs (AMD EPYC).", "r²SCAN relaxation and search for lower states, in the DFT code, 3 runs (145 atoms): 287 to 310 s each on 16 vCPUs (AMD EPYC 9755, Intel Xeon 6975P-C)."]}